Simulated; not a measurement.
{"material": "Pm-3m NdB₆(111) on P4/nmm LaOF(100)", "family": "metals on semiconductors and insulators", "design": {"substrate": "LaOF", "film": "NdB6", "fit": 1}, "method": "One abrupt interface between two stoichiometric slabs in vacuum, at 0 K, with the film strained to the substrate. Indices are on the axes of each space group's standard setting. Each crystal was relaxed beforehand in r²SCAN+rVV10 in VASP. The learned potential PET-MAD ranked its faces and endings, and with D3 chose the arrangement, and but for magnetic metals and some other magnets set the film's thinning and inner displacements and each slab's far face, which DFT holds as they are. r²SCAN+rVV10 in our DFT code (PAW, 480 eV, dipole correction) relaxed up to 6 Å on each side of the interface, and the same atoms of each slab alone, for up to three pairs of endings. The values are those of the pair with the highest work of separation less the cost of its two cuts, which is the potential's less what the bare slabs gain in DFT. Band edges are those of the unstrained bulk crystals in HSE06, plus any spin–orbit shift from r²SCAN in VASP, lined up by the atoms' potentials in each slab's middle, and followed to the interface along any field there.", "check_against_measurements": {"summary": "The barriers were compared with published measurements on 249 pairs, whatever face was measured and with a pair's two barriers related by its measured gap, and were 0.45 eV off for electrons and 0.53 for holes (root mean square), with the largest misses on wide gaps. Their differences between two substrates under one metal beat predicting none, though for electrons only narrowly without the gaps of over 5 eV, but those between two metals on one substrate didn't: they were 0.44 eV off against 0.38, though 70% of those measured at 0.2 eV or more had the right sign. The works were compared with those of 62 pairs, mostly from liquid drops on ceramics or glass and then raised by 28% (the median by which the solid metals' calculated surface energies exceed their liquids' measured surface tensions), and were 0.76 J/m² too high on average, most of all on nitrides, SiC and diamond, and their differences were worse than predicting none (1.04 against 0.54 J/m²). The dipole is unchecked. Where two metals' barriers were calculated to differ by 0.65 eV or more, the measured difference was typically a third of that, so a ranking of metals is the calculation's, and may not hold in real contacts. The 25 electron barriers that were calculated at 0.6 eV or less, with 1.5 eV or more for holes, were 0.5 eV too low on average. About a fifth of the library was added after this comparison: most of its magnets, ordered alloys and semimetals, every crystal of over 24 atoms, and those with Pr, Nd or a noble gas. Eleven electron barriers with those metals, seven of them Cr's, were then 0.77 eV off, or 0.43 without Cr on BN, which was 2.2 eV too low. Three more were stopped unfinished.", "properties": {"electron barrier": {"bar": "missed, with an error in a change of substrate of 0.63 eV, against a bar of 0.40 and 1.31 for predicting no change", "least_change_taken_as_resolved": "0.65 eV"}, "hole barrier": {"bar": "missed, with an error in a change of substrate of 0.80 eV, against a bar of 0.40 and 1.71 for predicting no change", "least_change_taken_as_resolved": "0.8 eV"}}, "failed": {"a barrier's change between two metals on one substrate": "an error of 0.44 eV, against a bar of 0.40 and 0.38 for predicting no change", "work of separation": "an error in a change of 1.04 J/m², against a bar of 0.45 and 0.54 for predicting no change"}}, "known_limit": "Against measurements of liquid metals on crystals with a gap, this method's works of separation did worse than predicting no change. They are those of ideal, clean faces, and can be many times the measured ones, above all on diamond, SiC and nitrides.", "warnings": ["The 4f electrons of Nd are held in the core, as for a trivalent atom, by pslibrary's PAW files with an added f projector that was set by agreement with VASP.", "Nothing tests how far the two crystals would react in time, or whether this interface could be grown. Other faces, endings or oxygen contents can give very different values."], "caution": "Some of these results are doubtful; see the notes after them.", "substrate": {"formula": "LaOF", "space_group": "P4/nmm", "lattice_lengths_A": [4.059, 4.059, 5.797], "face": "(100)", "cells_in_the_ending": 1, "outer_planes_before_relaxing": "LaOF, LaOF at 2.0 Å", "on_the_relaxed_bare_face": "each element's outermost atom lies at a depth of 0.0 Å for O, 0.1 Å for F and 0.1 Å for La", "hse06_gap_eV": 6.39, "r2scan_rvv10_gap_without_spin_orbit_coupling_eV": 5.02, "spin_orbit_coupling_included": true, "bare_ionisation_energy_eV": 5.82, "bare_electron_affinity_eV": -0.57}, "film": {"formula": "NdB6", "space_group": "Pm-3m", "lattice_lengths_A": [4.124, 4.124, 4.124], "face": "(111)", "cells_in_the_ending": 1, "outer_planes_before_relaxing": "B₃, Nd at 0.5 Å, B₃ at 1.0 Å, B₃ at 2.4 Å", "on_the_relaxed_bare_face": "each element's outermost atom lies at a depth of 0.0 Å for B and 0.5 Å for Nd", "note": "The lattice lengths are the unstrained crystal's, and the bare levels the strained film's.", "bare_work_function_eV": 4.1}, "fit": "4 cells of NdB₆(111) on 5 of LaOF(100), with [10-1] along [001], in 117.6 Å² and 275 atoms; the film is strained by +0.4% and −0.6% in the plane and +0.1% along its normal", "values": {"electron_barrier_eV": 2.72, "hole_barrier_eV": 3.67, "work_of_separation_J_per_m2": 0.76, "shortest_distance_across_A": 2.32, "interface_dipole_eV": 1.94}, "standard_errors": {}, "definitions": {"electron_barrier_eV": "The substrate's conduction edge less the Fermi level.", "hole_barrier_eV": "The Fermi level less the substrate's valence edge.", "work_of_separation_J_per_m2": "The energy to part the interface into two relaxed slabs, with the film still strained.", "shortest_distance_across_A": "The shortest distance between an atom of the substrate and one of the film.", "interface_dipole_eV": "How far joining raises the film's levels against the substrate's, from where a common vacuum level puts them."}, "search": ["the learned potential PET-MAD, with D3's dispersion, relaxed 32 placings, and has a work of separation of 0.69 J/m² for this one", "LaOF ends, before relaxing and in one cell of its face, in LaOF, LaOF at 2.0 Å", "NdB₆ ends, before relaxing and in one cell of its face, in B₃, Nd at 0.5 Å, B₃ at 1.0 Å, B₃ at 2.4 Å", "the potential has no spin, and was given La in place of Nd"], "other_endings": [], "bonding": "shortest distance across 2.32 Å (Nd–F, the film's atom first); contacts within 1.17 times their covalent radii and 0.7 Å of both atoms' shortest: Nd–F 1.7 per nm² at 2.32–2.40 Å, Nd–O 1.7 per nm² at 2.35–2.37 Å, B–La 7.7 per nm² at 2.73–3.33 Å", "structure": {"cell_A": [[0.0, 5.797, 0.0], [-20.293, 0.0, 0.0], [0.0, 0.0, 43.2]], "symbols": "La O F La O F La O F La O F La O F La O F La O F La O F La O F La O F La O F La O F La O F La O F La O F La O F La O F La O F La O F La O F La O F La O F La O F La O F La O F La O F La O F La O F La O F La O F La O F La O F La O F La O F La O F La O F La O F La O F La O F La O F La O F La O F La O F La O F La O F B B B Nd B B B B B B Nd B B B B B B Nd B B B B B B Nd B B B B B B Nd B B B B B B Nd B B B B B B Nd B B B B B B Nd B B B B B B Nd B B B B B B Nd B B B B B B Nd B B B B B B Nd B B B B B B Nd B B B B B B Nd B B B B B B Nd B B B B B B Nd B B B B B B Nd B B B B B B Nd B B B B B B Nd B B B B B B Nd B B B", "substrate_atoms": 135, "positions_from_the_learned_potential_A": [[-14.21, 1.3, 7.12], [-16.23, 0.12, 7.03], [-16.23, 2.89, 7.1], [-16.24, 4.57, 8.96], [-14.21, 0.05, 9.03], [-14.2, 2.91, 9.05], [-14.21, 1.25, 11.11], [-16.24, 5.79, 11.07], [-16.23, 2.9, 11.08], [-16.23, 4.54, 13.12], [-14.21, 0.0, 13.12], [-14.21, 2.9, 13.12], [-14.21, 1.25, 15.15], [-16.23, 0.0, 15.15], [-16.23, 2.9, 15.15], [-16.23, 4.54, 17.18], [-14.21, 0.0, 17.18], [-14.21, 2.9, 17.18], [-14.21, 1.24, 19.23], [-16.24, 5.78, 19.32], [-16.24, 2.88, 19.17], [-16.21, 4.57, 21.36], [-14.06, 5.76, 21.36], [-14.45, 2.8, 21.36], [-14.11, 1.18, 23.32], [-16.19, 0.23, 23.11], [-16.15, 2.88, 23.78], [-10.15, 1.3, 7.12], [-12.17, 0.12, 7.03], [-12.17, 2.89, 7.1], [-12.18, 4.57, 8.96], [-10.15, 0.05, 9.03], [-10.15, 2.91, 9.05], [-10.15, 1.25, 11.11], [-12.18, 5.79, 11.07], [-12.18, 2.9, 11.08], [-12.18, 4.54, 13.12], [-10.15, 0.0, 13.12], [-10.15, 2.9, 13.12], [-10.15, 1.25, 15.15], [-12.18, 0.0, 15.15], [-12.18, 2.9, 15.15], [-12.18, 4.54, 17.18], [-10.15, 0.0, 17.18], [-10.15, 2.9, 17.18], [-10.16, 1.26, 19.15], [-12.2, 5.79, 19.19], [-12.23, 2.91, 19.28], [-12.11, 4.54, 21.25], [-10.25, 0.07, 21.19], [-10.08, 2.95, 21.1], [-10.03, 1.42, 23.08], [-11.84, 0.0, 23.77], [-12.2, 2.58, 22.67], [-6.09, 1.3, 7.12], [-8.11, 0.12, 7.03], [-8.11, 2.89, 7.1], [-8.12, 4.57, 8.96], [-6.09, 0.05, 9.03], [-6.09, 2.91, 9.05], [-6.09, 1.25, 11.11], [-8.12, 5.79, 11.07], [-8.12, 2.9, 11.08], [-8.12, 4.54, 13.12], [-6.09, 0.0, 13.12], [-6.09, 2.9, 13.12], [-6.09, 1.25, 15.15], [-8.12, 0.0, 15.15], [-8.12, 2.9, 15.15], [-8.12, 4.54, 17.18], [-6.09, 0.0, 17.18], [-6.09, 2.9, 17.18], [-6.09, 1.27, 19.16], [-8.14, 0.03, 19.18], [-8.09, 2.89, 19.15], [-8.12, 4.55, 21.2], [-6.1, 5.77, 21.14], [-6.02, 2.87, 21.19], [-6.22, 1.22, 23.13], [-8.21, 0.15, 22.96], [-8.1, 2.91, 23.08], [-2.03, 1.3, 7.12], [-4.05, 0.12, 7.03], [-4.05, 2.89, 7.1], [-4.06, 4.57, 8.96], [-2.03, 0.05, 9.03], [-2.03, 2.91, 9.05], [-2.03, 1.25, 11.11], [-4.06, 5.79, 11.07], [-4.06, 2.9, 11.08], [-4.06, 4.54, 13.12], [-2.03, 0.0, 13.12], [-2.03, 2.9, 13.12], [-2.03, 1.25, 15.15], [-4.06, 0.0, 15.15], [-4.06, 2.9, 15.15], [-4.06, 4.54, 17.18], [-2.03, 0.0, 17.18], [-2.03, 2.9, 17.18], [-2.02, 1.25, 19.18], [-4.02, 0.01, 19.24], [-4.04, 2.91, 19.18], [-4.09, 4.65, 21.28], [-1.93, 0.04, 21.25], [-2.15, 2.95, 21.26], [-2.07, 1.42, 23.16], [-4.06, 0.42, 23.02], [-5.28, 3.33, 23.9], [-18.26, 1.3, 7.12], [-20.29, 0.12, 7.03], [-20.29, 2.89, 7.1], [-0.0, 4.57, 8.96], [-18.27, 0.05, 9.03], [-18.26, 2.91, 9.05], [-18.27, 1.25, 11.11], [-0.0, 5.79, 11.07], [-20.29, 2.9, 11.08], [0.0, 4.54, 13.12], [-18.26, 0.0, 13.12], [-18.26, 2.9, 13.12], [-18.26, 1.25, 15.15], [0.0, 0.0, 15.15], [0.0, 2.9, 15.15], [0.0, 4.54, 17.18], [-18.26, 0.0, 17.18], [-18.26, 2.9, 17.18], [-18.26, 1.24, 19.23], [-20.27, 5.79, 19.21], [-20.27, 2.91, 19.33], [-0.02, 4.55, 21.3], [-18.38, 0.02, 21.38], [-18.09, 2.88, 21.33], [-18.24, 1.28, 23.3], [-0.22, 0.11, 23.74], [-20.23, 2.78, 22.97], [-0.34, 4.97, 36.17], [-16.95, 2.88, 36.17], [-0.34, 0.78, 36.17], [-17.71, 5.77, 35.75], [-19.9, 3.73, 35.43], [-18.41, 2.88, 35.43], [-19.89, 2.02, 35.42], [-18.9, 2.02, 33.94], [-0.1, 2.88, 33.94], [-18.9, 3.74, 33.94], [-16.0, 2.88, 33.39], [-18.21, 0.86, 32.96], [-16.69, 5.78, 32.97], [-18.21, 4.91, 32.96], [-17.19, 4.91, 31.52], [-18.71, 5.78, 31.52], [-17.19, 0.85, 31.52], [-19.39, 2.88, 31.0], [-16.51, 3.75, 30.54], [-20.06, 5.78, 30.53], [-16.5, 2.01, 30.54], [-0.27, 4.91, 29.09], [-17.02, 2.88, 29.1], [-0.28, 0.85, 29.1], [-17.7, 5.77, 28.65], [-19.88, 3.75, 28.11], [-18.37, 2.88, 28.13], [-19.88, 2.01, 28.12], [-18.87, 2.0, 26.68], [-0.05, 2.86, 26.64], [-18.86, 3.71, 26.65], [-0.62, 5.68, 26.04], [-18.12, 0.75, 26.0], [-16.74, 5.76, 25.88], [-18.11, 4.94, 25.9], [-15.56, 2.08, 36.17], [-11.88, 5.78, 36.17], [-15.56, 3.68, 36.17], [-12.64, 2.88, 35.75], [-14.82, 0.83, 35.43], [-13.33, 5.78, 35.43], [-14.82, 4.92, 35.42], [-13.82, 4.92, 33.94], [-15.32, 5.78, 33.94], [-13.82, 0.84, 33.94], [-10.93, 5.77, 33.39], [-13.13, 3.76, 32.96], [-11.61, 2.88, 32.97], [-13.14, 2.01, 32.96], [-12.12, 2.01, 31.52], [-13.64, 2.88, 31.52], [-12.12, 3.75, 31.52], [-14.31, 5.78, 31.0], [-11.43, 0.86, 30.52], [-14.99, 2.88, 30.53], [-11.43, 4.91, 30.52], [-15.5, 2.01, 29.1], [-11.95, 5.78, 29.08], [-15.5, 3.75, 29.1], [-12.6, 2.87, 28.63], [-14.82, 0.84, 28.11], [-13.31, 5.77, 28.11], [-14.82, 4.91, 28.11], [-13.84, 4.92, 26.65], [-15.31, 5.78, 26.64], [-13.84, 0.83, 26.65], [-16.01, 2.95, 26.23], [-13.12, 3.67, 25.89], [-11.72, 2.87, 25.89], [-13.12, 2.08, 25.93], [-10.49, 4.97, 36.17], [-6.81, 2.88, 36.17], [-10.48, 0.78, 36.17], [-7.57, 5.77, 35.75], [-9.75, 3.73, 35.43], [-8.26, 2.88, 35.43], [-9.75, 2.02, 35.42], [-8.75, 2.02, 33.94], [-10.25, 2.88, 33.94], [-8.75, 3.74, 33.94], [-5.86, 2.88, 33.39], [-8.06, 0.86, 32.96], [-6.54, 5.78, 32.97], [-8.06, 4.91, 32.96], [-7.05, 4.91, 31.52], [-8.56, 5.78, 31.52], [-7.05, 0.85, 31.52], [-9.24, 2.88, 31.0], [-6.37, 3.76, 30.52], [-9.92, 5.78, 30.51], [-6.37, 2.02, 30.52], [-10.43, 4.91, 29.07], [-6.88, 2.89, 29.07], [-10.43, 0.86, 29.06], [-7.56, 0.01, 28.62], [-9.75, 3.75, 28.07], [-8.24, 2.89, 28.07], [-9.75, 2.02, 28.06], [-8.75, 2.05, 26.59], [-10.24, 2.89, 26.59], [-8.75, 3.77, 26.61], [-11.14, 5.67, 26.0], [-7.98, 0.83, 25.86], [-6.59, 0.03, 25.9], [-7.99, 5.01, 25.9], [-5.41, 2.08, 36.17], [-1.73, 5.78, 36.17], [-5.41, 3.68, 36.17], [-2.49, 2.88, 35.75], [-4.68, 0.83, 35.43], [-3.19, 5.78, 35.43], [-4.67, 4.92, 35.42], [-3.68, 4.92, 33.94], [-5.18, 5.78, 33.94], [-3.68, 0.84, 33.94], [-0.78, 5.77, 33.39], [-2.99, 3.76, 32.96], [-1.47, 2.88, 32.97], [-2.99, 2.01, 32.96], [-1.97, 2.01, 31.52], [-3.49, 2.88, 31.52], [-1.97, 3.75, 31.52], [-4.17, 5.78, 31.0], [-1.29, 0.85, 30.53], [-4.85, 2.89, 30.52], [-1.29, 4.91, 30.53], [-5.35, 2.02, 29.08], [-1.79, 5.78, 29.09], [-5.35, 3.76, 29.08], [-2.45, 2.87, 28.61], [-4.65, 0.86, 28.11], [-3.14, 5.78, 28.11], [-4.65, 4.93, 28.1], [-3.63, 4.95, 26.63], [-5.13, 0.01, 26.63], [-3.64, 0.86, 26.65], [-5.79, 3.02, 26.2], [-2.87, 3.71, 25.88], [-1.49, 2.88, 25.88], [-2.9, 2.09, 25.92]], "relaxed_positions_A": [[-14.21, 1.3, 7.12], [-16.23, 0.12, 7.03], [-16.23, 2.89, 7.1], [-16.24, 4.57, 8.96], [-14.21, 0.05, 9.03], [-14.2, 2.91, 9.05], [-14.21, 1.25, 11.11], [-16.24, 5.79, 11.07], [-16.23, 2.9, 11.08], [-16.23, 4.54, 13.12], [-14.21, 0.0, 13.12], [-14.21, 2.9, 13.12], [-14.21, 1.25, 15.15], [-16.23, 0.0, 15.15], [-16.23, 2.9, 15.15], [-16.23, 4.54, 17.18], [-14.21, 0.0, 17.18], [-14.21, 2.9, 17.18], [-14.2, 1.24, 19.25], [-16.24, 5.77, 19.31], [-16.24, 2.87, 19.15], [-16.21, 4.56, 21.36], [-14.06, 5.74, 21.36], [-14.48, 2.78, 21.36], [-14.11, 1.15, 23.35], [-16.19, 0.18, 23.12], [-16.12, 2.82, 23.89], [-10.15, 1.3, 7.12], [-12.17, 0.12, 7.03], [-12.17, 2.89, 7.1], [-12.18, 4.57, 8.96], [-10.15, 0.05, 9.03], [-10.15, 2.91, 9.05], [-10.15, 1.25, 11.11], [-12.18, 5.79, 11.07], [-12.18, 2.9, 11.08], [-12.18, 4.54, 13.12], [-10.15, 0.0, 13.12], [-10.15, 2.9, 13.12], [-10.15, 1.25, 15.15], [-12.18, 0.0, 15.15], [-12.18, 2.9, 15.15], [-12.18, 4.54, 17.18], [-10.15, 0.0, 17.18], [-10.15, 2.9, 17.18], [-10.17, 1.26, 19.16], [-12.21, 5.78, 19.19], [-12.24, 2.91, 19.27], [-12.11, 4.53, 21.28], [-10.24, 0.04, 21.19], [-10.09, 2.93, 21.09], [-10.04, 1.39, 23.09], [-11.83, -0.03, 23.76], [-12.22, 2.53, 22.63], [-6.09, 1.3, 7.12], [-8.11, 0.12, 7.03], [-8.11, 2.89, 7.1], [-8.12, 4.57, 8.96], [-6.09, 0.05, 9.03], [-6.09, 2.91, 9.05], [-6.09, 1.25, 11.11], [-8.12, 5.79, 11.07], [-8.12, 2.9, 11.08], [-8.12, 4.54, 13.12], [-6.09, 0.0, 13.12], [-6.09, 2.9, 13.12], [-6.09, 1.25, 15.15], [-8.12, 0.0, 15.15], [-8.12, 2.9, 15.15], [-8.12, 4.54, 17.18], [-6.09, 0.0, 17.18], [-6.09, 2.9, 17.18], [-6.1, 1.27, 19.17], [-8.15, 0.03, 19.16], [-8.1, 2.89, 19.14], [-8.13, 4.52, 21.2], [-6.11, 5.74, 21.11], [-5.99, 2.86, 21.18], [-6.22, 1.19, 23.11], [-8.2, 0.13, 22.95], [-8.12, 2.88, 23.05], [-2.03, 1.3, 7.12], [-4.05, 0.12, 7.03], [-4.05, 2.89, 7.1], [-4.06, 4.57, 8.96], [-2.03, 0.05, 9.03], [-2.03, 2.91, 9.05], [-2.03, 1.25, 11.11], [-4.06, 5.79, 11.07], [-4.06, 2.9, 11.08], [-4.06, 4.54, 13.12], [-2.03, 0.0, 13.12], [-2.03, 2.9, 13.12], [-2.03, 1.25, 15.15], [-4.06, 0.0, 15.15], [-4.06, 2.9, 15.15], [-4.06, 4.54, 17.18], [-2.03, 0.0, 17.18], [-2.03, 2.9, 17.18], [-2.01, 1.26, 19.19], [-4.02, 0.01, 19.22], [-4.04, 2.91, 19.16], [-4.09, 4.63, 21.25], [-1.93, 0.03, 21.23], [-2.17, 2.94, 21.26], [-2.06, 1.37, 23.15], [-4.05, 0.36, 22.99], [-5.39, 3.27, 23.98], [-18.26, 1.3, 7.12], [-20.29, 0.12, 7.03], [-20.29, 2.89, 7.1], [-0.0, 4.57, 8.96], [-18.27, 0.05, 9.03], [-18.26, 2.91, 9.05], [-18.27, 1.25, 11.11], [-0.0, 5.79, 11.07], [-20.29, 2.9, 11.08], [0.0, 4.54, 13.12], [-18.26, 0.0, 13.12], [-18.26, 2.9, 13.12], [-18.26, 1.25, 15.15], [0.0, 0.0, 15.15], [0.0, 2.9, 15.15], [0.0, 4.54, 17.18], [-18.26, 0.0, 17.18], [-18.26, 2.9, 17.18], [-18.25, 1.24, 19.24], [-20.27, 5.79, 19.2], [-20.27, 2.91, 19.32], [-0.02, 4.54, 21.31], [-18.38, -0.0, 21.37], [-18.07, 2.87, 21.32], [-18.25, 1.26, 23.3], [-0.23, 0.09, 23.75], [-20.23, 2.74, 22.91], [-0.35, 5.0, 36.1], [-16.96, 2.9, 36.1], [-0.34, 0.8, 36.1], [-17.72, 5.79, 35.68], [-19.9, 3.75, 35.36], [-18.42, 2.9, 35.36], [-19.9, 2.04, 35.35], [-18.9, 2.04, 33.87], [-0.11, 2.9, 33.87], [-18.91, 3.76, 33.87], [-16.01, 2.9, 33.32], [-18.22, 0.88, 32.89], [-16.69, 5.8, 32.9], [-18.22, 4.93, 32.89], [-17.2, 4.93, 31.45], [-18.72, 5.8, 31.45], [-17.2, 0.87, 31.45], [-19.39, 2.9, 30.93], [-16.52, 3.77, 30.49], [-20.07, 5.8, 30.49], [-16.51, 2.02, 30.49], [-0.28, 4.92, 29.05], [-17.03, 2.9, 29.07], [-0.28, 0.87, 29.06], [-17.7, 5.8, 28.64], [-19.89, 3.76, 28.08], [-18.37, 2.89, 28.11], [-19.9, 2.02, 28.09], [-18.86, 2.0, 26.68], [-0.05, 2.87, 26.61], [-18.85, 3.73, 26.64], [-0.57, 5.67, 26.06], [-18.11, 0.75, 25.98], [-16.72, 5.77, 25.83], [-18.09, 4.95, 25.88], [-15.57, 2.1, 36.1], [-11.89, 5.8, 36.1], [-15.56, 3.7, 36.1], [-12.65, 2.9, 35.68], [-14.83, 0.86, 35.36], [-13.34, 5.8, 35.36], [-14.83, 4.94, 35.35], [-13.83, 4.94, 33.87], [-15.33, 5.8, 33.87], [-13.83, 0.87, 33.87], [-10.94, 5.79, 33.32], [-13.14, 3.78, 32.89], [-11.62, 2.9, 32.9], [-13.14, 2.03, 32.89], [-12.13, 2.03, 31.45], [-13.64, 2.9, 31.45], [-12.13, 3.77, 31.45], [-14.32, 5.8, 30.93], [-11.44, 0.88, 30.47], [-14.99, 2.9, 30.49], [-11.44, 4.92, 30.48], [-15.5, 2.02, 29.06], [-11.95, 5.79, 29.04], [-15.51, 3.77, 29.06], [-12.62, 2.88, 28.62], [-14.83, 0.87, 28.08], [-13.31, 5.78, 28.08], [-14.83, 4.91, 28.08], [-13.84, 4.91, 26.63], [-15.31, 5.8, 26.62], [-13.83, 0.85, 26.64], [-16.03, 2.97, 26.28], [-13.12, 3.68, 25.85], [-11.71, 2.88, 25.85], [-13.1, 2.08, 25.9], [-10.5, 5.0, 36.1], [-6.82, 2.9, 36.1], [-10.49, 0.8, 36.1], [-7.57, 5.79, 35.68], [-9.76, 3.75, 35.36], [-8.27, 2.9, 35.36], [-9.76, 2.04, 35.35], [-8.76, 2.04, 33.87], [-10.26, 2.9, 33.87], [-8.76, 3.76, 33.87], [-5.87, 2.9, 33.32], [-8.07, 0.88, 32.89], [-6.55, 5.8, 32.9], [-8.07, 4.93, 32.89], [-7.05, 4.93, 31.45], [-8.57, 5.8, 31.45], [-7.06, 0.87, 31.45], [-9.25, 2.9, 30.93], [-6.38, 3.78, 30.48], [-9.92, 5.8, 30.47], [-6.38, 2.03, 30.48], [-10.44, 4.92, 29.04], [-6.88, 2.92, 29.04], [-10.43, 0.88, 29.03], [-7.58, 0.04, 28.61], [-9.76, 3.78, 28.05], [-8.23, 2.92, 28.05], [-9.75, 2.02, 28.03], [-8.74, 2.07, 26.58], [-10.25, 2.9, 26.59], [-8.75, 3.8, 26.6], [-11.19, 5.64, 26.04], [-8.0, 0.84, 25.82], [-6.6, 0.04, 25.89], [-7.99, 5.02, 25.84], [-5.42, 2.1, 36.1], [-1.74, 5.8, 36.1], [-5.42, 3.7, 36.1], [-2.5, 2.9, 35.68], [-4.68, 0.86, 35.36], [-3.19, 5.8, 35.36], [-4.68, 4.94, 35.35], [-3.68, 4.94, 33.87], [-5.19, 5.8, 33.87], [-3.69, 0.87, 33.87], [-0.79, 5.79, 33.32], [-3.0, 3.78, 32.89], [-1.47, 2.9, 32.9], [-3.0, 2.03, 32.89], [-1.98, 2.03, 31.45], [-3.5, 2.9, 31.45], [-1.98, 3.77, 31.45], [-4.17, 5.8, 30.93], [-1.29, 0.87, 30.48], [-4.85, 2.91, 30.48], [-1.3, 4.92, 30.48], [-5.35, 2.04, 29.05], [-1.8, 5.8, 29.05], [-5.35, 3.8, 29.05], [-2.45, 2.89, 28.62], [-4.66, 0.9, 28.08], [-3.13, 5.81, 28.08], [-4.66, 4.95, 28.08], [-3.63, 4.97, 26.62], [-5.14, 0.05, 26.63], [-3.64, 0.9, 26.65], [-5.8, 3.09, 26.25], [-2.87, 3.75, 25.85], [-1.49, 2.91, 25.84], [-2.91, 2.14, 25.89]], "largest_force_eV_per_A": 0.04}, "notes_on_the_results": {"warnings": ["The joined cell has rearranged, moving an atom of F in LaOF by 1.6 Å, and another search could end elsewhere."]}, "run_times": ["structure search with the learned potential PET-MAD and D3 (275 atoms): 558 s on 16 vCPUs (AMD EPYC).", "r²SCAN+rVV10 potentials and edges of a bulk crystal in our DFT code (6 atoms): 4 s on 16 vCPUs (AMD EPYC).", "HSE06 band edges of a bulk crystal in our DFT code (6 atoms): 8 s on 16 vCPUs (AMD EPYC).", "r²SCAN+rVV10 relaxation of a slab in our DFT code, 3 runs (135 to 275 atoms): 363 to 2,475 s each on 16 vCPUs (Intel Xeon).", "r²SCAN+rVV10 single point of a slab in our DFT code (275 atoms): 307 s on 60 vCPUs (Intel Xeon).", "r²SCAN+rVV10 single point of a slab in our DFT code, 2 runs (135 to 140 atoms): 71 to 222 s each on 16 vCPUs (AMD EPYC, Intel Xeon)."]}